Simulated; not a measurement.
{"formula": "Na2TiPoO6", "space_group": "R3", "property": "band gap", "method": {"name": "HSE06, without phonons or spin–orbit coupling, but for the values that name the coupling", "program": "dft", "known_error": "In our tests on 25 oxides of early transition metals to which it gave 2 to 4 eV, HSE06 missed the measured gap, mostly an edge of absorption, by 0.4 eV on average, and was usually too wide."}, "notes": ["HSE06's band edges were sought on its k-mesh, at points where the ground state's bands lie at or near their edges, and where its own levels pointed to a narrower gap. So a place that symmetry doesn't fix is usually taken from those bands, and is only rough.", "The change that spin–orbit coupling makes to the gap is from HSE06 made self-consistent with it.", "Coordinates of k are in the reciprocal axes of the conventional cell.", "The remaining notes are on the crystal's structure and ground state.", "Nearly all the compounds of Po from which the hull is built are copies of like elements' compounds, so a missing competing phase is likelier than usual."], "values": {"band_gap_eV": 2.86, "gap_type": "indirect", "valence_top_at": "near k = (0, 0, 1)", "conduction_bottom_at": "Γ", "least_direct_gap_eV": 2.89, "least_direct_gap_at": "Γ", "band_gap_with_spin_orbit_eV": 2.87, "least_direct_gap_with_spin_orbit_eV": 2.91}, "structure": {"cell": {"a": 5.364, "c": 15.758}, "sites": [["Na", "3a", 0, 0, 0], ["Na", "3a", 0, 0, 0.2805], ["Ti", "3a", 0, 0, 0.4859], ["Po", "3a", 0, 0, 0.7954], ["O", "9b", 0.0244, 0.3976, 0.0668], ["O", "9b", 0.0585, 0.7212, 0.5439]], "relaxed_in": "r²SCAN", "starting_structure": "a guess, made by putting other elements into another crystal's structure, with its cell estimated from like compounds, by learned potentials and a fit to DFT's volumes"}, "ground_state": {"method": "r²SCAN", "program": "dft", "energy_above_hull_meV_per_atom": 25, "band_gap_eV": 1.89, "band_gap_with_spin_orbit_eV": 1.92, "magnetic_order": "none"}, "run_times": {"this_property": ["HSE06 single point with band energies, 2 runs (10 atoms): 8 s (3×3×3 k-mesh, bands at 1 k-point) and 62 s (81 k-points, bands at 7 k-points) on 16 vCPUs (Intel Xeon).", "HSE06+SOC single point with band energies (10 atoms, 3×3×3 k-mesh, bands at 1 k-point): 1.8 min on 16 vCPUs (Intel Xeon).", "Together these used 48 vCPU-minutes."]}}